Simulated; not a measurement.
{"formula": "YHfIr", "space_group": "Pnma", "property": "Bader charges", "method": {"name": "r²SCAN, with Bader's analysis of the density", "program": "our DFT code", "known_error": "In our tests on over 100 crystals, our DFT code's and VASP's mean charges of an element differed by 0.01 e in the median, and by about 0.3 e at most, in perchlorates, where our DFT code's match a calculation with all the electrons."}, "notes": ["A Bader charge is not an oxidation state: in a salt it's usually smaller, and in an alloy it also counts how the atoms share the space.", "Our own script averages the atoms' charges, and gives any maximum of the density on a bond between two like atoms of a non-metal or metalloid to those atoms.", "Electrons between the atoms, as in an electride, count as an atom's unless the density has a maximum there.", "The values leave out spin–orbit coupling."], "values": {"mean_charges_e": {"Y": 1.6, "Hf": 1.33, "Ir": -2.93}, "mean_basin_volumes_Å3": {"Y": 16.0, "Hf": 16.2, "Ir": 33.9}}, "structure": {"cell": {"a": 7.022, "b": 4.546, "c": 8.286}, "sites": [["Y", "4c", 0.0139, 0.25, 0.1779], ["Hf", "4c", 0.141, 0.25, 0.5731], ["Ir", "4c", 0.2702, 0.25, 0.9082]], "relaxed_in": "r²SCAN", "starting_structure": "a guess, made by putting other elements into another crystal's structure, and relaxing or resizing it with learned potentials"}, "ground_state": {"method": "r²SCAN", "program": "our DFT code", "energy_above_hull_meV_per_atom": 0, "magnetic_order": "none"}, "run_times": {"this_property": ["Our DFT code, r²SCAN single point with Bader charges (12 atoms, 320 k-points): 54 s on 4 vCPUs (AMD EPYC)."]}}